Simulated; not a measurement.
{"film": "amorphous In–Zn oxide (In:Zn = 2:1)", "defect": "an oxygen vacancy", "series": "Oxygen vacancies in amorphous In–Zn oxide (In:Zn = 2:1), from site to site", "method": "Plane-wave PAW DFT in our DFT code, at the one k-point (¼, ¼, ¼) and at the film's own fixed lattice. r²SCAN found the structures, with the middle of a smooth cutoff at 330 eV in the searches and then at 540 eV. HSE06, DD-PBE0 and HISS are single points at those structures, at 510 eV. DD-PBE0 has 1/ε∞ = 0.246 of exact exchange, by the film's calculated ε∞, and HISS is a double range-separated hybrid. An even number of electrons was relaxed without spin, and then tested for a lower magnetic state in r²SCAN, but in the hybrids only at saddles with a narrow gap. \"HSE06, relaxed\" is no single point, but has each structure converged again in HSE06. At each charge DFT relaxed starting structures about the site, and for a full shell that stayed there a learned potential proposed more. The lowest form at the site was taken, which needn't be the lowest in the cell. Where hops were searched, it then settled, step by step, into any lower minimum that it reaches with its electrons kept, either over less than 0.2 eV or, if that minimum is no hop away, by a way no higher than its lowest hop. Values are for the settled form unless they say otherwise. A vacancy lies at that O site of the perfect film which is left over when all O are matched to those by the least movement, so it can move while trapped electrons stay on some of the same metals. An ionised one often settles at another site, and its main level then includes that move. Annealing, which wasn't done, would let an ionised one find lower sites and the glass close up further about it, and so raise its levels. A hop moves an O or H by over 1.5 Å to another site, or changes what an H is bonded to. It keeps any trapped electrons at every minimum and saddle on its way, and in r²SCAN has a barrier back of at least 0.15 eV. Its barrier is r²SCAN's highest saddle over the start, with no zero-point energy or correction for images. Where it has several, those within 0.1 eV of that one were tested too, and some lower ones, as where its prefactor is large. Its rate adds the waiting time over any of them that lengthens the wait by a quarter or more in some method. An untested one may still be the slowest. A rate is along that one way, and counts no time in any minimum but the start. A hop's end may fall further. A single hop may be undone, so these aren't the activation energies of diffusion. Climbing-image nudged elastic bands (NEBs) ran towards the likeliest neighbouring minima. A saddle was sought at each hump, and any that converged was relaxed down both sides, until saddles, or NEBs with no hump, joined the two ends, or a few rounds had run. The lowest hops found are given, with each sort of end in turn. Rates are from harmonic transition-state theory with quantum modes and no thermal expansion, times Skodje and Truhlar's tunnelling factor for a parabolic barrier. A prefactor is one saddle's rate divided by exp(−barrier/kT), so it includes the zero-point energy, which the barrier leaves out. Every method's rate has r²SCAN's prefactor, in which any other mode within 15 cm⁻¹ of zero counts as 15. The modes are the whole cell's, at the lower cutoff. Structures and charges are r²SCAN's. In, Ga and Zn count as bonded to O within 2.65, 2.35 and 2.5 Å, and to H within 2.45, 2.2 and 2.25. A bond to O is broken or made if it passes that by 0.15 Å on both sides. Coordinates are in Å from the O, the vacant site, the H or the middle of two H.", "film's_making": "The film is modelled by 8 cubic, periodic and stoichiometric cells of 168 atoms, with no surface and no hydrogen of their own. A learned potential cooled each from a melt, at 30 K/ps from 1,900 to 700 K, at no pressure. Most compositions were cooled more slowly, but those like this one then tend to crystallise. r²SCAN relaxed the cells to zero pressure, though a cube keeps a shear stress of about 1 GPa, and aged them: it put a vacancy (neutral, and +2) or a proton at each O, or a hydride beside each metal atom, relaxed, undid that and relaxed again, and kept any form that was over 0.04 eV lower with no O–O or metal–metal bond. A wider search can still find lower ones. A sputtered or ALD film isn't made so, and its structure may differ.", "known_errors": "At 34 sites r²SCAN's search was repeated with twice the effort and another seed. Of their 50 lowest barriers, 37 stayed within 0.05 eV. The rest moved by a median of 24%, and three several-fold, mostly as the defect began in another form. At the full cutoff and with opposite finite differences, 12 hops' r²SCAN prefactors moved by 0.08 of a decade (root mean square; 20%), but the harmonic approximation itself wasn't tested. Converged again in cells eight times as large, in r²SCAN at the lower cutoff, 61 barriers moved by 0.10 eV (root mean square; 12% of their mean), and most where the defect rearranges the film widely. Nine more had saddles whose filled level lay over r²SCAN's conduction edge or within 0.3 eV of it, and at least four of those ionised. Even with their electrons kept at the defect, the nine fell by 25% on average (17% in HSE06 at those structures), and two by over 75%. At the same structures, 31 r²SCAN barriers differed in VASP by 0.05 eV (root mean square; 6%). Against the RPA at the same structures, 36 barriers of defects with H were on average 12% lower in r²SCAN, and 7 to 8% in HSE06 and DD-PBE0, while HISS's scattered by 12%. For 24 of bare vacancies, the root mean square difference was 5% in HSE06 and DD-PBE0, 10% in r²SCAN and 14% in HISS. ", "lab_check": "We found no measured barrier or rate that is known to be this defect's, so these values are unchecked. Models of films' anneals and transistors' drift that were built on like calculations have missed their tests against measurements.", "cell": {"atoms": "In48 Zn24 O96", "side_Å": 12.98, "film's_density_g/cm³": 6.48}, "site": "cell 5, site 156 (In4), an O that was chosen at random, apart from its cell's others", "charges": [{"charge": "+2", "start": {"vacant_O_site_in_the_perfect_film,_which_isn't_the_chosen_one": {"its_metals_(and_how_many_O_each_has)": "In at 2.03 Å (5 O), In at 2.15 Å (6 O), In at 2.18 Å (6 O)", "Bader_charge_e": -1.28, "electron's_potential_energy_over_the_mean_at_O_eV": 0.19}}, "search": "22 relaxations at neighbouring places, 63 NEBs and 80 saddles", "hops": [{"hop": "the vacancy moves", "saddles_on_the_way": 1, "film's_change": {"furthest_move": "O by 1.54 Å", "move_over_0.5_Å": "5 O and 1 Zn", "bonds_broken": "4 In–O and 2 Zn–O", "bonds_made": "3 In–O and 1 Zn–O"}, "saddle": {"its_unstable_mode_moves_most": "O", "moving_O's_metals": "In at 2.01 Å (4 O), In at 2.09 Å (5 O), In at 2.16 Å (6 O)", "atoms_within_3.5_Å_of_the_moving_O_xyz": "O 0.00 0.00 0.00; In 0.34 0.37 -1.94; In 1.31 -0.15 1.62; In -1.89 -0.54 0.88; O -0.53 -0.95 2.52; In 0.82 -2.66 -0.56; O 2.56 1.33 0.47; O 2.30 -1.72 0.72; O -2.78 0.27 -1.00; O 1.09 -1.48 -2.34; O -2.00 1.61 1.57; O -1.89 -2.38 -0.23; In 1.32 2.97 -0.14; O 1.07 2.32 -2.10", "imaginary_wavenumber_cm⁻¹": 110}, "end": {"metals_about_the_emptied_site": "In2Zn2"}, "end_over_the_start_eV": {"r²SCAN": -0.07, "HSE06": 0.04, "DD-PBE0": 0.03, "HISS": 0.11, "HSE06, relaxed": 0.04}, "barrier_eV": {"r²SCAN": 0.33, "HSE06": 0.39, "DD-PBE0": 0.38, "HISS": 0.4, "HSE06, relaxed": 0.39}, "barrier's_range_across_methods": {"eV": 0.06, "percent_of_their_mean": 16}, "zero-point_change_eV": -0.01, "rates": {"100 °C": {"prefactor_THz": 13.0, "log10_of_the_rate_per_second": {"r²SCAN": 8.6, "HSE06": 7.9, "DD-PBE0": 8.0, "HISS": 7.8, "HSE06, relaxed": 7.9}, "range_in_decades": 0.8}, "250 °C": {"prefactor_THz": 13.0, "log10_of_the_rate_per_second": {"r²SCAN": 9.9, "HSE06": 9.4, "DD-PBE0": 9.4, "HISS": 9.3, "HSE06, relaxed": 9.4}, "range_in_decades": 0.6}, "400 °C": {"prefactor_THz": 13.0, "log10_of_the_rate_per_second": {"r²SCAN": 10.6, "HSE06": 10.2, "DD-PBE0": 10.3, "HISS": 10.2, "HSE06, relaxed": 10.2}, "range_in_decades": 0.5}}}, {"hop": "the vacancy moves", "saddles_on_the_way": 3, "film's_change": {"furthest_move": "O by 2.02 Å", "move_over_0.5_Å": "3 O and 2 Zn", "bonds_broken": "4 In–O and 1 Zn–O", "bonds_made": "5 In–O and 1 Zn–O"}, "saddle": {"its_unstable_mode_moves_most": "O", "moving_O's_metals": "In at 2.09 Å (6 O), In at 2.11 Å (6 O), In at 2.20 Å (5 O)", "atoms_within_3.5_Å_of_the_moving_O_xyz": "O 0.00 0.00 0.00; In -0.96 1.06 1.52; In 1.62 -1.35 -0.08; In 0.98 1.61 -1.13; Zn -2.28 -0.26 -1.06; O 1.78 -0.11 -2.05; O -2.17 1.61 -0.33; O 0.32 2.95 0.32; O 0.46 0.46 2.98; O 0.62 -2.48 1.78; O 0.59 -2.84 -1.22; O -1.42 -0.66 -2.90; O 3.02 -0.40 1.27; O -2.07 -2.67 -0.78", "imaginary_wavenumber_cm⁻¹": 58}, "end": {"metals_about_the_emptied_site": "In3Zn"}, "end_over_the_start_eV": {"r²SCAN": -0.18, "HSE06": -0.18, "DD-PBE0": -0.18, "HISS": -0.23, "HSE06, relaxed": -0.17}, "barrier_eV": {"r²SCAN": 0.45, "HSE06": 0.5, "DD-PBE0": 0.5, "HISS": 0.62, "HSE06, relaxed": 0.51}, "barrier's_range_across_methods": {"eV": 0.18, "percent_of_their_mean": 34}, "zero-point_change_eV": -0.02, "rates": {"100 °C": {"prefactor_THz": 5.5, "log10_of_the_rate_per_second": {"r²SCAN": 6.7, "HSE06": 5.9, "DD-PBE0": 5.9, "HISS": 4.3, "HSE06, relaxed": 5.9}, "range_in_decades": 2.4}, "250 °C": {"prefactor_THz": 5.0, "log10_of_the_rate_per_second": {"r²SCAN": 8.4, "HSE06": 7.9, "DD-PBE0": 7.9, "HISS": 6.7, "HSE06, relaxed": 7.8}, "range_in_decades": 1.7}, "400 °C": {"prefactor_THz": 4.8, "log10_of_the_rate_per_second": {"r²SCAN": 9.3, "HSE06": 8.9, "DD-PBE0": 8.9, "HISS": 8.0, "HSE06, relaxed": 8.9}, "range_in_decades": 1.3}}}], "notes": ["1 of the lowest hops didn't hold at the full cutoff."]}, {"charge": "0", "start": {"vacant_O_site_in_the_perfect_film": {"its_metals_(and_how_many_O_each_has)": "In at 2.07 Å (5 O), In at 2.15 Å (6 O), In at 2.23 Å (6 O), In at 2.52 Å (6 O)", "Bader_charge_e": -1.29, "electron's_potential_energy_over_the_mean_at_O_eV": -0.0}, "trapped_electrons": {"of_the_highest_filled_level": "In with 4 O has 17% (and gains 0.56 e), In with 3 O has 15% (and gains 0.62 e)", "closest_of_those_metals": "In–In at 2.84 Å, against 3.87 in the perfect film"}}, "search": "13 relaxations at neighbouring places, 11 NEBs and 13 saddles", "ionising": "It can give electrons to the conduction band. In r²SCAN the lowest such way found has its top 0.89 eV over the start. That is only an upper bound, and has no rate, since the band lies well over its true edge at this k-point. That way is lower than any hop that was found at this charge, so in r²SCAN it would probably ionise first.", "hops": [{"hop": "the vacancy moves", "saddles_on_the_way": 1, "film's_change": {"furthest_move": "O by 1.68 Å", "move_over_0.5_Å": "4 O, 2 Zn and 2 In", "bonds_broken": "4 In–O and 3 Zn–O", "bonds_made": "5 In–O and 2 Zn–O"}, "saddle": {"its_unstable_mode_moves_most": "O", "moving_O's_metals": "Zn at 1.93 Å (4 O), In at 2.03 Å (4 O), Zn at 2.06 Å (4 O)", "atoms_within_3.5_Å_of_the_moving_O_xyz": "O 0.00 0.00 0.00; Zn 0.28 0.07 -1.91; In -1.81 -0.26 0.89; Zn 0.59 1.83 0.72; O 0.99 0.82 2.44; O -2.88 -0.67 -0.84; O -0.97 1.37 -2.79; O 0.69 -1.58 -2.82; In -1.73 2.74 -0.70; O 1.78 1.46 -2.42; O 2.58 2.15 0.27; O -2.13 1.13 2.37; In 1.55 -1.27 2.86", "imaginary_wavenumber_cm⁻¹": 109}, "end": {"trapped_electrons": {"of_the_highest_filled_level": "In with 3 O has 20% (and gains 0.63 e), Zn with 3 O has 16% (and gains 0.35 e)", "closest_of_those_metals": "In–Zn at 2.70 Å, against 3.18 in the perfect film"}, "metals_about_the_emptied_site": "In2Zn2"}, "end_over_the_start_eV": {"r²SCAN": 0.46, "HSE06": 0.6, "DD-PBE0": 0.61, "HISS": 0.88, "HSE06, relaxed": 0.58}, "barrier_eV": {"r²SCAN": 1.84, "HSE06": 1.99, "DD-PBE0": 2.04, "HISS": 2.43, "HSE06, relaxed": 2.0}, "barrier's_range_across_methods": {"eV": 0.59, "percent_of_their_mean": 28}, "zero-point_change_eV": -0.07, "rates": {"100 °C": {"prefactor_THz": 1500.0, "log10_of_the_rate_per_second": {"DD-PBE0": -12.4, "HISS": -17.6}, "range_in_decades": 5.2}, "250 °C": {"prefactor_THz": 1300.0, "log10_of_the_rate_per_second": {"DD-PBE0": -4.6, "HISS": -8.3}, "range_in_decades": 3.7}, "400 °C": {"prefactor_THz": 1200.0, "log10_of_the_rate_per_second": {"DD-PBE0": -0.2, "HISS": -3.1}, "range_in_decades": 2.9}}, "notes": ["At the saddle, in r²SCAN, HSE06 and relaxed HSE06, the highest filled level lies over the conduction edge or within 0.3 eV of it, so in a larger cell the band may take its electrons.", "At the end, in r²SCAN, the highest filled level lies over the conduction edge or within 0.3 eV of it, so in a larger cell the band may take its electrons.", "Its prefactor is unusually large, as the modes are much softer at the saddle. The harmonic rate may be too high."]}]}], "note_on_the_runs": "A run of rough relaxations has up to four, with the time of all and the steps of the longest.", "run_times": ["rough r²SCAN relaxations of a search, in our DFT code, 10 runs (167 atoms): 85 to 765 s each on 4 vCPUs (AMD EPYC).", "rough r²SCAN bands, with their saddles and descents, in our DFT code, 74 runs (167 atoms): 86 to 2,219 s each on 8 vCPUs (AMD EPYC, AMD EPYC 9755, Intel Xeon).", "r²SCAN saddle search and single point, in our DFT code, 4 runs (167 atoms): 300 to 764 s each on 8 vCPUs (AMD EPYC, Intel Xeon).", "single points in HSE06, DD-PBE0, HISS, with the search for lower states, in our DFT code, 5 runs (167 atoms): 39 to 73 s each on one H100.", "HSE06 saddle search and single point, in our DFT code, 2 runs (167 atoms): 29 to 38 s each on one H100.", "r²SCAN relaxation and single point, in our DFT code, 4 runs (167 atoms): 145 to 467 s each on 8 vCPUs (AMD EPYC, Intel Xeon).", "HSE06 relaxation and single point, in our DFT code, 3 runs (167 atoms): 22 to 28 s each on one H100.", "the whole cell's rough r²SCAN force constants, by finite differences, in our DFT code, 4 runs (167 atoms): 187 to 222 s each on one H100.", "single points in HSE06, DD-PBE0, HISS, with the search for lower states, in our DFT code, 2 runs (167 atoms): 39 to 104 s each on one H200.", "HSE06 saddle search and single point, in our DFT code (167 atoms): 34 s on one H200.", "HSE06 relaxation and single point, in our DFT code (167 atoms): 23 s on one H200.", "the whole cell's rough r²SCAN force constants, by finite differences, in our DFT code, 2 runs (167 atoms): 169 to 182 s each on one H200."]}